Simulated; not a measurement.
{"material": "Fd-3m YIr₂(111) on P6₃/mmc InSe(0001)", "family": "metals on semiconductors and insulators", "design": {"substrate": "InSe", "film": "YIr2", "fit": 1}, "method": "One abrupt interface between two stoichiometric slabs in vacuum, at 0 K, with the film strained to the substrate. Each crystal was relaxed beforehand in r²SCAN+rVV10 in VASP. The learned potential PET-MAD ranked its faces and endings, and with D3 chose the arrangement, and but for a ferromagnet set the film's thinning and inner displacements and each slab's far face, which DFT holds as they are. r²SCAN+rVV10 in our DFT code (PAW, 480 eV, dipole correction) relaxed up to 6 Å on each side of the interface, and the same atoms of each slab alone, for up to three pairs of endings. The values are those of the pair with the highest work of separation less what its two cuts cost in the potential. Band edges are those of the unstrained bulk crystals in HSE06, plus any spin–orbit shift from r²SCAN in VASP, lined up by the atoms' potentials in each slab's middle, and followed to the interface along any field there.", "check_against_measurements": {"summary": "The barriers were compared with published measurements on 249 pairs, whatever face was measured and with a pair's two barriers related by its measured gap, and were 0.45 eV off for electrons and 0.53 for holes (root mean square), with the largest misses on wide gaps. Their differences between two substrates under one metal beat predicting none, though for electrons only narrowly without the gaps of over 5 eV, but those between two metals on one substrate didn't: they were 0.44 eV off against 0.38, though 70% of those measured at 0.2 eV or more had the right sign. The works were compared with those of 62 pairs, mostly from liquid drops on ceramics or glass and then raised by 28% (the median by which the solid metals' calculated surface energies exceed their liquids' measured surface tensions), and were 0.76 J/m² too high on average, most of all on nitrides, SiC and diamond, and their differences were worse than predicting none (1.04 against 0.54 J/m²). The dipole is unchecked. Where two metals' barriers were calculated to differ by 0.65 eV or more, the measured difference was typically a third of that, so a ranking of metals is the calculation's, and may not hold in real contacts. The 25 electron barriers that were calculated at 0.6 eV or less, with 1.5 eV or more for holes, were 0.5 eV too low on average. About a fifth of the library was added after this comparison: most of its magnets, ordered alloys and semimetals, every crystal of over 24 atoms, and those with Pr, Nd or a noble gas. Eleven electron barriers with those metals, seven of them Cr's, were then 0.77 eV off, or 0.43 without Cr on BN, which was 2.2 eV too low. Three more were stopped unfinished.", "properties": {"electron barrier": {"bar": "missed, with an error in a change of substrate of 0.63 eV, against a bar of 0.40 and 1.31 for predicting no change", "least_change_taken_as_resolved": "0.65 eV"}, "hole barrier": {"bar": "missed, with an error in a change of substrate of 0.80 eV, against a bar of 0.40 and 1.71 for predicting no change", "least_change_taken_as_resolved": "0.8 eV"}}, "failed": {"a barrier's change between two metals on one substrate": "an error of 0.44 eV, against a bar of 0.40 and 0.38 for predicting no change", "work of separation": "an error in a change of 1.04 J/m², against a bar of 0.45 and 0.54 for predicting no change"}}, "warnings": ["Nothing tests whether the two crystals would react, or whether this interface could be grown. Other faces, endings or oxygen contents can give very different values."], "caution": "Some of these results are doubtful; see the notes after them.", "substrate": {"formula": "InSe", "space_group": "P6_3/mmc", "lattice_lengths_A": [4.026, 4.026, 16.911], "face": "(0001)", "cells_in_the_ending": 1, "outer_planes_before_relaxing": "Se, In at 1.3 Å", "hse06_gap_eV": 1.12, "spin_orbit_coupling_included": true, "bare_ionisation_energy_eV": 5.69, "bare_electron_affinity_eV": 4.57}, "film": {"formula": "YIr2", "space_group": "Fd-3m", "lattice_lengths_A": [7.514, 7.514, 7.514], "face": "(111)", "cells_in_the_ending": 1, "outer_planes_before_relaxing": "Y, Ir at 0.5 Å, Y at 1.1 Å, Ir₃ at 2.7 Å", "bare_work_function_eV": 3.85}, "fit": "4 cells of YIr₂(111) on 7 of InSe(0001), with [01-1] along [5-4-10], in 98.2 Å² and 156 atoms; the film is strained by +0.2% and +0.2% in the plane and +0.0% along its normal", "values": {"electron_barrier_eV": 0.52, "hole_barrier_eV": 0.6, "work_of_separation_J_per_m2": 1.66, "shortest_distance_across_A": 2.41, "interface_dipole_eV": -1.24}, "standard_errors": {"work_of_separation_J_per_m2": 0.08, "electron_barrier_eV": 0.19, "hole_barrier_eV": 0.19, "interface_dipole_eV": 0.03, "shortest_distance_across_A": 0.01}, "definitions": {"electron_barrier_eV": "The substrate's conduction edge less the Fermi level.", "hole_barrier_eV": "The Fermi level less the substrate's valence edge.", "work_of_separation_J_per_m2": "The energy to part the interface into two relaxed slabs, with the film still strained.", "shortest_distance_across_A": "The shortest distance between an atom of the substrate and one of the film.", "interface_dipole_eV": "How far joining raises the film's levels against the substrate's, from where a common vacuum level puts them.", "standard_errors": "Rough allowances for tied endings, a field in a slab or charge in r²SCAN's bands. They aren't statistical, and leave out the method's own error."}, "search": ["the learned potential PET-MAD, with D3's dispersion, relaxed 48 placings of 3 pairs of endings, and has a work of separation of 1.72 J/m² for this one", "InSe ends, before relaxing and in one cell of its face, in Se, In at 1.3 Å", "YIr₂ ends, before relaxing and in one cell of its face, in Y, Ir at 0.5 Å, Y at 1.1 Å, Ir₃ at 2.7 Å"], "other_endings": ["in the same DFT with YIr₂ ending in Ir, Y at 0.5 Å, Ir₃ at 2.2 Å, which ranks 0.02 J/m² behind: electron barrier 0.13 eV, hole barrier 0.99 eV, dipole −1.18 eV and work of separation 1.51 J/m²", "in the same DFT with YIr₂ ending in Y, Ir₃ at 1.6 Å, which ranks 0.47 J/m² behind: electron barrier 0.40 eV, hole barrier 0.73 eV, dipole −2.67 eV and work of separation 1.07 J/m²", "another pair of endings ties with the first, in this ranking or in the potential's alone, so its values could have come first"], "bonding": "shortest distance across 2.41 Å (Ir–Se, the film's atom first); contacts within 1.17 times their covalent radii and 0.7 Å of both atoms' shortest: Ir–Se 7.1 per nm² at 2.41–2.86 Å, Y–Se 14.3 per nm² at 2.78–3.26 Å, Y–In 1.0 per nm² at 3.47 Å", "structure": {"cell_A": [[-2.013, 10.459, 0.0], [-8.051, -6.973, 0.0], [0.0, 0.0, 50.4]], "symbols": "Se In In Se Se In In Se Se In In Se Se In In Se Se In In Se Se In In Se Se In In Se Se In In Se Se In In Se Se In In Se Se In In Se Se In In Se Se In In Se Se In In Se Se In In Se Se In In Se Se In In Se Se In In Se Se In In Se Se In In Se Se In In Se Ir Ir Ir Y Ir Y Ir Ir Ir Y Ir Y Ir Ir Ir Y Ir Y Ir Ir Ir Y Ir Y Ir Ir Ir Y Ir Y Ir Ir Ir Y Ir Y Ir Ir Ir Y Ir Y Ir Ir Ir Y Ir Y Ir Ir Ir Y Ir Y Ir Ir Ir Y Ir Y Ir Ir Ir Y Ir Y Ir Ir Ir Y Ir Y", "substrate_atoms": 84, "positions_from_the_learned_potential_A": [[-6.03, -1.16, 7.48], [-4.02, -2.32, 8.75], [-4.03, -2.32, 11.55], [-6.04, -1.16, 12.82], [-4.03, -2.32, 15.95], [-6.04, -1.16, 17.22], [-6.04, -1.16, 20.01], [-4.03, -2.32, 21.27], [-6.04, -1.16, 24.4], [-4.04, -2.3, 25.61], [-3.66, -2.67, 28.41], [-5.38, -1.6, 30.29], [-8.04, 2.33, 7.48], [-6.03, 1.17, 8.75], [-6.04, 1.16, 11.55], [-8.05, 2.32, 12.82], [-6.04, 1.16, 15.95], [-8.05, 2.32, 17.22], [-8.05, 2.32, 20.01], [-6.04, 1.16, 21.27], [-8.05, 2.32, 24.4], [-6.11, 1.18, 25.75], [-4.47, 0.71, 28.13], [-5.83, 1.79, 30.41], [-4.02, 2.33, 7.48], [-2.01, 1.17, 8.75], [-2.01, 1.16, 11.55], [-4.03, 2.32, 12.82], [-2.01, 1.16, 15.95], [-4.03, 2.32, 17.22], [-4.03, 2.32, 20.01], [-2.01, 1.16, 21.27], [-4.03, 2.32, 24.4], [-2.05, 1.16, 25.67], [-0.87, 0.75, 28.24], [-2.4, 2.4, 29.83], [-6.03, 5.82, 7.48], [-4.02, 4.66, 8.75], [-4.03, 4.65, 11.55], [-6.04, 5.81, 12.82], [-4.03, 4.65, 15.95], [-6.04, 5.81, 17.22], [-6.04, 5.81, 20.01], [-4.03, 4.65, 21.27], [-6.04, 5.81, 24.4], [-4.0, 4.65, 25.61], [-3.53, 4.44, 28.44], [-5.88, 5.36, 29.71], [-8.04, -4.64, 7.48], [-8.05, 4.66, 8.75], [-8.05, 4.65, 11.55], [-8.05, -4.65, 12.82], [-8.05, 4.65, 15.95], [-8.05, -4.65, 17.22], [-8.05, -4.65, 20.01], [-8.05, 4.65, 21.27], [-8.05, -4.65, 24.4], [-8.06, 4.66, 25.68], [-7.77, 3.65, 28.29], [-7.05, -5.47, 30.45], [-2.01, 5.82, 7.48], [-8.05, -2.32, 8.75], [-8.05, -2.32, 11.55], [-2.01, 5.81, 12.82], [-8.05, -2.32, 15.95], [-2.01, 5.81, 17.22], [-2.01, 5.81, 20.01], [-8.05, -2.32, 21.27], [-2.01, 5.81, 24.4], [-8.06, -2.36, 25.77], [-7.38, -0.91, 28.18], [-1.59, 5.46, 30.35], [-2.01, -1.16, 7.48], [-2.01, 8.14, 8.75], [-2.01, 8.13, 11.55], [-2.01, -1.16, 12.82], [-2.01, 8.13, 15.95], [-2.01, -1.16, 17.22], [-2.01, -1.16, 20.01], [-2.01, 8.13, 21.27], [-2.01, -1.16, 24.4], [-2.03, 8.14, 25.71], [-9.3, 1.21, 28.45], [-3.58, 8.88, 29.79], [-6.76, -5.49, 42.92], [-0.74, -0.27, 42.91], [-1.26, 2.37, 42.92], [-3.26, 0.61, 41.66], [-0.24, 1.2, 40.8], [-3.26, 8.75, 40.34], [-1.77, 0.89, 38.71], [-3.76, -0.82, 38.71], [-9.29, 3.51, 38.7], [-3.26, 8.75, 37.07], [-3.29, 0.65, 36.49], [-0.26, 1.19, 36.07], [-4.81, 0.3, 34.36], [-2.81, 2.05, 34.25], [-2.3, -0.58, 34.38], [-0.34, 1.16, 32.92], [-3.35, 8.77, 32.21], [-3.41, 0.49, 31.62], [-3.74, 3.23, 42.92], [-5.77, 1.47, 42.91], [-6.29, 4.12, 42.92], [-8.29, 2.35, 41.66], [-5.28, 2.94, 40.8], [-6.28, 0.03, 40.34], [-6.8, 2.64, 38.71], [-8.79, 0.92, 38.71], [-4.25, 1.76, 38.7], [-6.28, 0.03, 37.07], [-8.28, 2.39, 36.47], [-5.28, 2.94, 36.06], [-1.76, 9.07, 34.32], [-7.78, 3.82, 34.26], [-7.28, 1.2, 34.3], [-5.26, 2.99, 32.88], [-6.31, -0.0, 32.15], [-8.34, 2.4, 31.59], [-7.77, -0.26, 42.92], [-1.75, 4.96, 42.91], [-2.27, 7.6, 42.92], [-4.26, 5.84, 41.66], [-1.25, 6.43, 40.8], [-2.25, 3.52, 40.34], [-2.78, 6.12, 38.71], [-4.76, 4.41, 38.71], [-8.28, -1.72, 38.7], [-2.26, 3.52, 37.07], [-4.26, 5.82, 36.51], [-9.28, -0.54, 36.1], [-5.77, 5.56, 34.36], [-3.73, 7.31, 34.4], [-3.22, 4.68, 34.35], [-9.25, -0.5, 32.98], [-2.26, 3.5, 32.08], [-4.11, 5.93, 31.8], [-2.73, -2.0, 42.92], [-4.77, -3.76, 42.91], [-5.29, -1.11, 42.92], [-7.28, -2.88, 41.66], [-4.27, -2.29, 40.8], [-7.29, 5.26, 40.34], [-5.8, -2.59, 38.71], [-7.78, -4.3, 38.71], [-5.26, 6.99, 38.7], [-7.29, 5.26, 37.07], [-7.29, -2.92, 36.48], [-4.28, -2.3, 36.09], [-0.77, 3.78, 34.35], [-6.8, -1.44, 34.33], [-6.29, -4.08, 34.29], [-4.32, -2.36, 32.93], [-7.09, 5.28, 32.07], [-7.4, -2.92, 31.71]], "relaxed_positions_A": [[-6.03, -1.16, 7.48], [-4.02, -2.32, 8.75], [-4.03, -2.32, 11.55], [-6.04, -1.16, 12.82], [-4.03, -2.32, 15.95], [-6.04, -1.16, 17.22], [-6.04, -1.16, 20.01], [-4.03, -2.32, 21.27], [-6.04, -1.16, 24.4], [-4.02, -2.31, 25.61], [-3.7, -2.79, 28.43], [-5.47, -1.58, 30.18], [-8.04, 2.33, 7.48], [-6.03, 1.17, 8.75], [-6.04, 1.16, 11.55], [-8.05, 2.32, 12.82], [-6.04, 1.16, 15.95], [-8.05, 2.32, 17.22], [-8.05, 2.32, 20.01], [-6.04, 1.16, 21.27], [-8.05, 2.32, 24.4], [-6.08, 1.19, 25.73], [-4.2, 0.69, 28.08], [-5.88, 1.76, 30.39], [-4.02, 2.33, 7.48], [-2.01, 1.17, 8.75], [-2.01, 1.16, 11.55], [-4.03, 2.32, 12.82], [-2.01, 1.16, 15.95], [-4.03, 2.32, 17.22], [-4.03, 2.32, 20.01], [-2.01, 1.16, 21.27], [-4.03, 2.32, 24.4], [-2.04, 1.17, 25.73], [-0.28, 0.83, 28.05], [-2.34, 2.42, 29.76], [-6.03, 5.82, 7.48], [-4.02, 4.66, 8.75], [-4.03, 4.65, 11.55], [-6.04, 5.81, 12.82], [-4.03, 4.65, 15.95], [-6.04, 5.81, 17.22], [-6.04, 5.81, 20.01], [-4.03, 4.65, 21.27], [-6.04, 5.81, 24.4], [-4.01, 4.65, 25.6], [-3.5, 4.45, 28.44], [-5.89, 5.3, 29.78], [-8.04, -4.64, 7.48], [-8.05, 4.66, 8.75], [-8.05, 4.65, 11.55], [-8.05, -4.65, 12.82], [-8.05, 4.65, 15.95], [-8.05, -4.65, 17.22], [-8.05, -4.65, 20.01], [-8.05, 4.65, 21.27], [-8.05, -4.65, 24.4], [-8.09, 4.67, 25.75], [-6.98, 3.18, 28.04], [-7.09, -5.54, 30.49], [-2.01, 5.82, 7.48], [-8.05, -2.32, 8.75], [-8.05, -2.32, 11.55], [-2.01, 5.81, 12.82], [-8.05, -2.32, 15.95], [-2.01, 5.81, 17.22], [-2.01, 5.81, 20.01], [-8.05, -2.32, 21.27], [-2.01, 5.81, 24.4], [-8.06, -2.39, 25.76], [-7.54, -0.82, 28.17], [-1.51, 5.61, 30.34], [-2.01, -1.16, 7.48], [-2.01, 8.14, 8.75], [-2.01, 8.13, 11.55], [-2.01, -1.16, 12.82], [-2.01, 8.13, 15.95], [-2.01, -1.16, 17.22], [-2.01, -1.16, 20.01], [-2.01, 8.13, 21.27], [-2.01, -1.16, 24.4], [-2.03, 8.12, 25.68], [-9.4, 1.44, 28.38], [-3.68, 8.87, 29.81], [-6.76, -5.51, 42.92], [-0.74, -0.29, 42.92], [-1.26, 2.36, 42.92], [-3.26, 0.6, 41.66], [-0.25, 1.18, 40.81], [-3.26, 8.73, 40.35], [-1.77, 0.88, 38.71], [-3.76, -0.83, 38.72], [-9.29, 3.49, 38.71], [-3.27, 8.73, 37.07], [-3.28, 0.66, 36.47], [-0.26, 1.17, 36.11], [-4.81, 0.27, 34.36], [-2.82, 2.03, 34.25], [-2.29, -0.59, 34.4], [-0.34, 1.14, 32.94], [-3.38, 8.75, 32.2], [-3.39, 0.51, 31.58], [-3.74, 3.21, 42.92], [-5.77, 1.45, 42.92], [-6.29, 4.1, 42.92], [-8.29, 2.34, 41.66], [-5.28, 2.92, 40.81], [-6.28, 0.02, 40.35], [-6.8, 2.62, 38.71], [-8.79, 0.91, 38.72], [-4.26, 1.75, 38.71], [-6.29, 0.01, 37.07], [-8.28, 2.37, 36.46], [-5.28, 2.93, 36.07], [-1.78, 9.03, 34.33], [-7.81, 3.82, 34.29], [-7.27, 1.2, 34.28], [-5.29, 2.99, 32.85], [-6.3, -0.03, 32.15], [-8.41, 2.35, 31.58], [-7.77, -0.28, 42.92], [-1.75, 4.94, 42.92], [-2.27, 7.59, 42.92], [-4.27, 5.82, 41.66], [-1.25, 6.41, 40.81], [-2.26, 3.5, 40.35], [-2.78, 6.11, 38.71], [-4.77, 4.39, 38.72], [-8.28, -1.74, 38.71], [-2.26, 3.5, 37.07], [-4.26, 5.81, 36.49], [-9.28, -0.56, 36.13], [-5.77, 5.56, 34.35], [-3.75, 7.3, 34.41], [-3.23, 4.67, 34.33], [-9.23, -0.54, 33.01], [-2.29, 3.46, 32.06], [-4.06, 5.94, 31.78], [-2.74, -2.02, 42.92], [-4.77, -3.77, 42.92], [-5.29, -1.13, 42.92], [-7.29, -2.89, 41.66], [-4.27, -2.31, 40.81], [-7.29, 5.24, 40.35], [-5.8, -2.61, 38.71], [-7.78, -4.32, 38.72], [-5.26, 6.98, 38.71], [-7.29, 5.24, 37.07], [-7.3, -2.94, 36.47], [-4.29, -2.31, 36.09], [-0.79, 3.77, 34.33], [-6.78, -1.47, 34.32], [-6.3, -4.1, 34.29], [-4.34, -2.37, 32.88], [-7.07, 5.28, 32.06], [-7.44, -2.97, 31.67]], "largest_force_eV_per_A": 0.056}, "notes_on_the_results": {"known_limit": "The crystals have begun to react or mix, which the values include, where atoms have lost at least half of their shortest bonds to their own crystal and are bonded to the other: 1 Se of InSe (from In to Ir). Against measurements of liquid metals on crystals with a gap, this method's works of separation did worse than predicting no change. They are those of ideal, clean faces, and can be many times the measured ones, above all on diamond, SiC and nitrides. Where a line on other endings gives only their values, their warnings weren't printed. Such an ending may have a field, charge in its bands, next to no gap or rearranged atoms, as about half of those in a test of junctions did.", "warnings": ["The interface has rearranged, moving an atom of Se in InSe by 2.3 Å. The work includes that, and another search could end elsewhere."]}, "run_times": ["structure search with the learned potential PET-MAD and D3 (156 atoms): 316 s on 16 vCPUs (AMD EPYC).", "r²SCAN+rVV10 potentials and edges of a bulk crystal in our DFT code (8 atoms): 8 s on 16 vCPUs (Intel Xeon).", "HSE06 band edges of a bulk crystal in our DFT code (8 atoms): 14 s on 16 vCPUs (Intel Xeon).", "r²SCAN+rVV10 relaxation of a slab in our DFT code, 5 runs (72 to 156 atoms): 50 to 544 s each on 16 vCPUs (AMD EPYC).", "r²SCAN+rVV10 single point of a slab in our DFT code, 3 runs (156 atoms): 420 to 527 s each on 60 vCPUs (AMD EPYC).", "r²SCAN+rVV10 single point of a slab in our DFT code, 2 runs (72 to 84 atoms): 47 to 172 s each on 16 vCPUs (AMD EPYC).", "r²SCAN+rVV10 relaxation of a slab in our DFT code, 2 runs (72 atoms): 257 to 584 s each on 16 vCPUs (AMD EPYC, Intel Xeon).", "r²SCAN+rVV10 single point of a slab in our DFT code, 2 runs (72 atoms): 607 to 735 s each on 16 vCPUs (Intel Xeon)."]}